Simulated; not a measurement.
{"property": "nucleation of a metal on a surface: a small cluster, flat against heaped", "metal": "Pt", "atoms": 4, "substrate": "hydroxylated monoclinic HfO₂(-111), with 2.3 terminal OH and 2.3 bridging OH per nm²", "series": ["Pt clusters on hydroxylated monoclinic HfO₂(-111), with 2.3 terminal OH and 2.3 bridging OH per nm², by the number of atoms", "Clusters of 4 atoms on hydroxylated monoclinic HfO₂(-111), with 2.3 terminal OH and 2.3 bridging OH per nm², by the metal", "Clusters of 4 Pt atoms, by the substrate"], "slab": "The slab was cut from the bulk crystal, with 3 trilayers, of which the lowest is held. Water was split on it, at places that were sought with the learned potential PET-MAD and ranked in r²SCAN+rVV10. Its back has the same ending, which is held too. Its cell has 126 atoms. A terminal OH can lean over to bridge two Hf at almost no change of energy, so an adsorbate can move it. On the like face of ZrO₂ every OH is bridging.", "method": "Plane-wave PAW DFT, with a dipole correction, a 2×2 k-mesh and 0.03 eV of Gaussian smearing, from which the energies are extrapolated to none. r²SCAN+rVV10 (cutoff 570 eV) chose the structures. PBEsol (510 eV) and rev-vdW-DF2 (510 eV) relaxed those again wherever they give a value, with no wider search. All are on r²SCAN+rVV10's lattice. HSE06+D3(BJ) (510 eV) gives single points on r²SCAN+rVV10's structures. In the DFT code each final energy had a search for lower electronic states with collinear spins, which doesn't try every magnetic order. There is no spin–orbit, zero-point or thermal term, and no vibrations were calculated. The free atom is in each method's lowest state, which needn't be the real atom's.", "search": "The learned potentials PET-MAD-S v1.6.0 and PET-OMat-S v1.0.0 (with D3) and a third one relaxed 470 random, grown and altered starts, and any that split or came within 4.3 Å of its periodic image was dropped. r²SCAN+rVV10 at 450 eV on a 1×1 k-mesh shifted off Γ began to relax 20 of their low structures, and went on with 5, of which 3 had the full settings. A potential also chose some of the relaxations' steps, but every structure here ends on DFT's own forces (at most 0.06 eV/Å, or 0.08 in the other relaxed methods).", "definitions": "A cluster is heaped if an atom sits on top of others, or stands over 1.2 Å above one and clearly further from the slab, so an upright one counts. Any other is called flat, and can be tilted, puckered or even three-dimensional. Either may be a saddle. One under which a bond of the slab has parted counts apart, as reacted. Reactions, alloying and defects weren't searched for. But for their difference, the energies are of the lower of flat and heaped, and a positive binding is a gain.", "known_errors": "This method missed our own marks against measurements. In r²SCAN+rVV10, dimers' binding on metals had a median error of 47% (0.09 eV; always guessing the measured median gives 34%), too strong in 6 of 14, with the right sign in 10 of 11 changes over 0.1 eV. Lone atoms' binding, nearly all on metals, had a median error of 26% (0.53 eV; always guessing the measured median gives 15%), too strong in 21 of 26, with the right sign in 48 of 62 changes over 0.1 eV. Whether the flat cluster of six is the lower gave the observed wetting in 50 of 59 pairs, and wrongly said 'wets' in 9 and 'does not wet' in 0, while guessing that metals alone are wetted gets 50. No nitride, silica or passivated face was among these. A search of twice the effort from another seed, on 25 random pairs of this sort, ended over 0.1 eV lower for 8 of 129 structures and as much higher for 1 (by at most 1.2 eV, or 11% of that one's binding against free atoms). It found 6 forms that the first hadn't, and missed 3. With a denser mesh (and a metal one layer thicker) or a wider sheet, the binding per atom of 12 clusters of four against free atoms moved by at most 0.09 eV (2%). Heaped less flat moved by at most 0.11 eV (10% of its mean size), but for one case whose new search missed the lowest heap, by 2.0 eV.", "doubts": ["Some of these results are doubtful; see the notes after them."], "energies_eV": {"heaped less flat, for the whole cluster (positive if flat is lower)": {"r²SCAN+rVV10": -0.67, "PBEsol": -0.64, "rev-vdW-DF2": -0.64, "HSE06+D3(BJ)": -0.73}, "binding per atom, against lone adatoms": {"r²SCAN+rVV10": 0.42, "PBEsol": 0.35, "rev-vdW-DF2": 0.39, "HSE06+D3(BJ)": 0.33}, "binding of the last atom, against a lone adatom": {"r²SCAN+rVV10": 1.07, "PBEsol": 1.02, "rev-vdW-DF2": 0.95}, "energy per atom over the bulk metal": {"r²SCAN+rVV10": 1.81, "PBEsol": 1.9, "rev-vdW-DF2": 1.76}, "binding per atom, against free atoms": {"r²SCAN+rVV10": 4.3, "PBEsol": 4.51, "rev-vdW-DF2": 4.14, "HSE06+D3(BJ)": 3.86}, "binding against two clusters, of 2 and 2 atoms": {"r²SCAN+rVV10": 3.0, "PBEsol": 3.31, "rev-vdW-DF2": 3.11, "HSE06+D3(BJ)": 2.96}}, "agreement_on_the_sign": {"heaped less flat, for the whole cluster (positive if flat is lower)": "all 4 methods agree", "binding per atom, against lone adatoms": "all 4 methods agree"}, "structures_in_r²SCAN+rVV10": {"surface_cell_ang": [[11.87, 0.0], [-4.94, 11.03]], "flat": {"shape": "planar", "raised_atoms": 0, "distances_between_neighbours_ang": [2.46, 2.47, 2.48, 2.58, 2.68], "each_atom's_nearest_in_the_slab_ang": ["O 2.07", "Hf 2.78, O 2.94, O 3.09, H 3.14, O 3.16", "O 2.06", "O 2.11"], "heights_over_the_clean_slab's_highest_atom_but_H_ang": [0.47, 0.98, 0.64, 0.71], "largest_move_of_a_slab_atom_but_H_ang": 1.51, "bader_charge_e": -0.2, "atoms'_Hirshfeld_moments_muB": [0.0, 0.0, 0.0, 0.0], "moment_of_the_cell_muB": 0.0, "highest_filled_and_lowest_empty_level_on_the_mesh_from_the_vacuum_eV": [-4.8, -3.67], "binding_within_the_cluster_lifted_off_and_frozen_eV": 10.85, "binding_of_that_frozen_cluster_to_the_slab_eV": 5.67, "distance_to_its_periodic_image_ang": 8.7, "atoms_from_its_middle_ang": ["Pt -1.75 -1.36 -0.23", "Pt 0.64 -0.94 0.28", "Pt 1.84 1.18 -0.06", "Pt -0.73 1.11 0.01"], "nearest_slab_atoms_ang": ["O 3.80 0.99 -0.68", "O -2.68 -3.19 -0.46", "O -1.86 2.80 -0.55", "H -2.09 -3.75 0.07", "H -3.01 1.53 -0.91", "H 4.36 0.52 -0.06", "H -2.17 3.27 0.23", "Hf 0.69 1.48 -2.55", "Hf 0.47 -1.98 -2.30", "O -0.46 -0.17 -2.51", "O 2.19 -2.90 -1.25", "O -3.54 0.80 -1.30", "O 2.66 2.02 -2.85", "O 1.91 -0.50 -2.58", "Hf -2.40 -0.14 -2.94", "O -3.67 -1.70 -2.62", "H 1.92 -3.63 -0.69", "Hf -2.48 -3.52 -2.60", "O 0.20 3.53 -2.09"]}, "heaped": {"shape": "three-dimensional", "raised_atoms": 1, "distances_between_neighbours_ang": [2.45, 2.46, 2.46, 2.52], "each_atom's_nearest_in_the_slab_ang": ["O 2.07", "H 3.18, O 3.25", "O 2.06", "O 2.09, O 2.15"], "heights_over_the_clean_slab's_highest_atom_but_H_ang": [0.83, 1.75, 0.58, 0.46], "largest_move_of_a_slab_atom_but_H_ang": 0.74, "bader_charge_e": -0.27, "atoms'_Hirshfeld_moments_muB": [0.0, 0.0, 0.0, 0.0], "moment_of_the_cell_muB": 0.0, "highest_filled_and_lowest_empty_level_on_the_mesh_from_the_vacuum_eV": [-4.87, -3.66], "binding_within_the_cluster_lifted_off_and_frozen_eV": 10.11, "binding_of_that_frozen_cluster_to_the_slab_eV": 7.08, "distance_to_its_periodic_image_ang": 9.0, "atoms_from_its_middle_ang": ["Pt 1.81 0.29 -0.08", "Pt -0.41 -0.13 0.85", "Pt -1.34 -2.08 -0.33", "Pt -0.06 1.93 -0.44"], "nearest_slab_atoms_ang": ["O -2.46 -3.76 -0.72", "O 3.71 -0.13 -0.80", "O -1.78 3.08 -0.76", "O 0.39 3.33 -2.02", "H -2.12 -4.48 -0.18", "H -2.53 2.50 -0.58", "Hf 0.94 1.04 -2.75", "H 4.46 0.00 -0.21", "H -3.15 -0.10 -0.77", "O -0.31 -0.49 -2.38", "Hf 0.66 -2.33 -2.44", "O 2.05 -0.78 -2.88", "O -0.24 -4.34 -2.26", "Hf -2.26 -3.83 -2.82", "H 2.73 3.48 -0.89", "O -3.43 -2.01 -2.81", "H 2.88 -2.69 -0.83", "O 2.92 1.68 -2.80", "Hf -1.64 3.51 -2.84", "O -1.15 1.61 -3.53", "Hf -2.15 -0.46 -3.15"]}}, "states_in_HSE06+D3(BJ)": {"flat": {"moment_of_the_cell_muB": 0.0, "highest_filled_and_lowest_empty_level_on_the_mesh_from_the_vacuum_eV": [-5.24, -3.23]}, "heaped": {"moment_of_the_cell_muB": 0.0, "highest_filled_and_lowest_empty_level_on_the_mesh_from_the_vacuum_eV": [-5.39, -3.17]}, "clean slab": {"band_edges_from_the_vacuum_on_a_2x2_mesh_through_Gamma_eV": [-7.74, -1.76]}, "D3's_part_of_heaped_less_flat_which_can_jump_with_coordination_eV": 0.1}, "lone_adatom": {"binding_against_the_free_atom_eV": {"r²SCAN+rVV10": 3.88, "PBEsol": 4.16, "rev-vdW-DF2": 3.75, "HSE06+D3(BJ)": 3.52}, "in_r²SCAN+rVV10": {"each_atom's_nearest_in_the_slab_ang": ["O 2.05, O 2.06"], "heights_over_the_clean_slab's_highest_atom_but_H_ang": [0.0], "largest_move_of_a_slab_atom_but_H_ang": 1.03, "bader_charge_e": -0.07, "atoms'_Hirshfeld_moments_muB": [0.0], "moment_of_the_cell_muB": 0.0, "highest_filled_and_lowest_empty_level_on_the_mesh_from_the_vacuum_eV": [-5.61, -2.11]}}, "free_atom's_unpaired_electrons": {"r²SCAN+rVV10": 2.0, "PBEsol": 2.0, "rev-vdW-DF2": 2.0, "HSE06+D3(BJ)": 2.0}, "bulk_metal_cohesive_energy_eV": {"r²SCAN+rVV10": 6.11, "PBEsol": 6.41, "rev-vdW-DF2": 5.9}, "clean_slab_in_r²SCAN+rVV10": {"band_edges_from_the_vacuum_on_a_2x2_mesh_through_Gamma_eV": [-7.01, -2.15]}, "other_runs": "Those of the lone adatom, the clean slab and the other references are in this pair's record of two atoms, and each smaller cluster's in its own.", "notes_on_the_results": {"doubts": ["With 2 Pt a reacted structure lies lower in r²SCAN+rVV10, so the intact ones that the energies use are only metastable.", "The program questioned the state or energy of the free atom in PBEsol (fractionally_occupied_shell) and the free atom in rev-vdW-DF2 (fractionally_occupied_shell)."]}, "run_times": ["relaxations with a learned potential, and not DFT, 5 runs (130 atoms): 2 to 22 s each on one shared H100.", "search for a cluster's structures on the learned potential PET-MAD-S v1.6.0 (130 atoms): 1,370 s on 8 vCPUs (AMD EPYC).", "search for a cluster's structures on the learned potential PET-OMat-S v1.0.0 (130 atoms): 851 s on 8 vCPUs (AMD EPYC).", "r²SCAN+rVV10 points of a first look at a cluster, in the DFT code, 11 runs (130 atoms): 236 to 964 s each on 8 vCPUs (AMD EPYC, AMD EPYC 9755, Intel Xeon).", "r²SCAN+rVV10 points of a first look at a cluster (first steps chosen on PET-MAD-S v1.6.0, corrected to them), in the DFT code, 6 runs (130 atoms): 302 to 861 s each on 8 vCPUs (AMD EPYC, AMD EPYC 9755, Intel Xeon).", "r²SCAN+rVV10 points of a first look at a cluster (first steps chosen on PET-OMat-S v1.0.0, corrected to them), in the DFT code, 3 runs (130 atoms): 342 to 586 s each on 8 vCPUs (AMD EPYC 9755, Intel Xeon).", "r²SCAN+rVV10 points that relax a cluster (first steps chosen on PET-MAD-S v1.6.0, corrected to them), in the DFT code, 2 runs (130 atoms): 111 to 216 s each on 8 vCPUs (AMD EPYC, Intel Xeon).", "r²SCAN+rVV10 points that relax a cluster, in the DFT code (130 atoms): 513 s on 8 vCPUs (AMD EPYC).", "r²SCAN+rVV10 points that relax a cluster (first steps chosen on PET-OMat-S v1.0.0, corrected to them), in the DFT code, 2 runs (130 atoms): 422 to 718 s each on 8 vCPUs (Intel Xeon).", "r²SCAN+rVV10 points that relax a cluster, with the search for lower states (first steps chosen on PET-MAD-S v1.6.0, corrected to them), in the DFT code, 2 runs (130 atoms): 1,174 to 2,015 s each on 16 vCPUs (AMD EPYC).", "r²SCAN+rVV10 points that relax a cluster, with the search for lower states (first steps chosen on PET-OMat-S v1.0.0, corrected to them), in the DFT code (130 atoms): 2,149 s on 16 vCPUs (Intel Xeon).", "PBEsol points that relax a cluster, with the search for lower states (first steps chosen on PET-MAD-S v1.6.0, corrected to them), in the DFT code (130 atoms): 461 s on 16 vCPUs (AMD EPYC).", "rev-vdW-DF2 points that relax a cluster, with the search for lower states (first steps chosen on PET-MAD-S v1.6.0, corrected to them), in the DFT code (130 atoms): 1,823 s on 16 vCPUs (Intel Xeon).", "HSE06+D3(BJ) single point, with no result as it ran out of memory, 2 runs: 2,759 to 5,415 s each on 32 vCPUs (AMD EPYC, AMD EPYC 9755).", "HSE06+D3(BJ) single point of a cluster on its slab, with the search for lower states, in the DFT code, 2 runs (130 atoms): 162 to 175 s each on one H100.", "r²SCAN+rVV10 single points of a cluster lifted off its slab, with the search for lower states, in the DFT code, 2 runs (4 atoms): 325 to 462 s each on 8 vCPUs (Intel Xeon).", "PBEsol points that relax a cluster, with the search for lower states (first steps chosen on PET-OMat-S v1.0.0, corrected to them), in the DFT code (130 atoms): 1,721 s on 16 vCPUs (Intel Xeon).", "rev-vdW-DF2 points that relax a cluster, with the search for lower states (first steps chosen on PET-OMat-S v1.0.0, corrected to them), in the DFT code (130 atoms): 865 s on 16 vCPUs (Intel Xeon)."]}